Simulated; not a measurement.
{"formula": "FePd3Au2", "space_group": "Cmmm", "property": "magnetic ground state among collinear orders", "method": {"name": "r²SCAN", "program": "dft", "known_error": "On metals of V to Ni other than oxides and halides in our tests, it told rightly whether a magnet has a net moment or is an antiferromagnet in 82 of 96, made strong magnets' net moments 14% too large on average, and gave moments to 13 of 22 that have no magnetic order. Its competing phases and elements may have used any of our builds. Put on one zero, their energies agreed within 0.13 meV per atom in nine of ten, but about one magnetic run in fifty ended in another state."}, "notes": ["The moments are spins alone, and a site's is that within a sphere whose radius is about 0.4 of its atom's shortest bond.", "A label such as Pd1 counts that element's sites, in the structure's order.", "The values with spin–orbit coupling rest on a further run, with no atom moved and the spins started along c. All the others leave it out.", "Moments that are too large can reverse the polarisation's sign, as they do in iron.", "In our tests r²SCAN made most magnetic metals' net moments too large, a few by over half. A weak moment can be several times too large, and even a large one may not be real."], "caution": "Some of these results are doubtful; see the notes after them.", "structure": {"cell": {"a": 4.104, "b": 12.333, "c": 7.342}, "sites": [["Fe", "4i", 0, 0.16, 0], ["Pd", "4k", 0, 0, 0.2423], ["Pd", "8n", 0, 0.3272, 0.2245], ["Au", "2b", 0.5, 0, 0], ["Au", "2c", 0.5, 0, 0.5], ["Au", "4j", 0, 0.1682, 0.5]], "relaxed_in": "r²SCAN", "starting_structure": "a guess, made by putting other elements into another crystal's structure, and relaxing or resizing it with learned potentials"}, "values": {"magnetic_order": "ferromagnetic", "kind_of_order_is_decided_in_this_method": true, "net_moment_μB_per_formula_unit": 4.2, "magnetisation_T": 0.53, "site_moments_μB": {"Fe": 3.54, "Pd1": 0.21, "Pd2": 0.26, "Au1": 0.09}, "spin_polarisation_at_fermi_level_percent": -44, "with_spin_orbit": {"sizes_of_spin_moments_μB": {"Fe": 3.51, "Pd": 0.22}, "net_spin_moment_μB_per_formula_unit": 4.1}, "without_it_on_the_same_k_points": {"sizes_of_spin_moments_μB": {"Fe": 3.52, "Pd": 0.23}, "net_spin_moment_μB_per_formula_unit": 4.11}, "list_of_orders": [{"order": "parallel spins", "energy_meV_per_magnetic_atom": 0}, {"order": "spins opposed in none of the Fe–Fe pairs at 3.02 Å, none at 3.95 Å and all at 7.34 Å", "energy_meV_per_magnetic_atom": 10.3}, {"order": "spins opposed in all of the Fe–Fe pairs at 3.02 Å, none at 3.95 Å and none at 7.34 Å", "energy_meV_per_magnetic_atom": 32}, {"order": "spins opposed in none of the Fe–Fe pairs at 3.02 Å, all at 3.95 Å and none at 7.34 Å", "energy_meV_per_magnetic_atom": 39}]}, "ground_state": {"method": "r²SCAN", "program": "dft", "energy_above_hull_meV_per_atom": 0}, "notes_on_the_results": {"notes": ["By their coarse meshes of k-points, the list's energies can be several meV off.", "The polarisation is averaged over about 0.1 eV, and is negative since it favours the minority spin.", "This is the lowest state found from 14 collinear starts. The list's distances and energies, per Fe, are from rougher runs with fewer k-points, on the structure relaxed from parallel spins. With the two compared states relaxed and with the full k-points, the best other state lies 11.5 meV per Fe higher. The list leaves out further states, from +47 up."]}}